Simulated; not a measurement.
{"series": "Pairs of C on a site of Si with a defect on a site of Si in 3C-SiC, at the charge -1", "what_changes": "the partner", "about": "These values are gathered from the members' own records, and the series may have further members that aren't given here. A pair of members is compared in the methods that have both. The methods disagree on it if two put it in opposite orders, each by more than any stated margin, and it's otherwise too close to tell if one is within that margin. Signs are counted likewise. A percentage is null where the mean size is within the margin. Agreement between methods doesn't show that they're right.", "quantities": [{"quantity": "the relaxation volume with the Fermi level tied to the valence band's edge, in Å³", "methods_and_checks": ["Plane-wave PAW DFT, from supercells' stresses, with each method on its own lattice. Against measurements, and as a share of their mean size, HSE06 missed the volumes of 12 dopants in Si, Ge, GaAs and diamond by 20% on average, the pressure shifts of 16 levels in Si, Ge, GaAs and InP by 19%, and the traceless dipoles of 6 defects in Si and diamond by 26%, with every clear sign right. Most of those levels' shifts are largely the band's own. No other host was checked, and so no oxide or nitride."], "members": [{"member": "Al on a site of Si", "HSE06": -6.2, "DD-r²SCAN": -5.9, "r²SCAN": -6.0}, {"member": "B on a site of Si", "note": "In the search this pair lay above its separated parts at every Fermi level, so it isn't bound, and would last only while they can't move.", "HSE06": -16.1, "DD-r²SCAN": -15.5, "r²SCAN": -15.7}, {"member": "a vacancy of Si", "HSE06": -7.6, "DD-r²SCAN": -7.3, "r²SCAN": -7.3}], "agreement": {"margin": 0.7, "all methods": {"on_each_member's_sign": {"agree": 3, "disagree": 0}, "on_each_pair's_order": {"agree": 3, "disagree": 0}}, "DD-r²SCAN against HSE06": {"on_each_member's_sign": {"agree": 3, "disagree": 0}, "on_each_pair's_order": {"agree": 3, "disagree": 0}, "mean_difference": 0.4, "mean_absolute_difference_as_percent_of_the_mean_size": 4.0, "mean_absolute_difference_in_changes_between_members_as_percent_of_their_mean_size": 3.0}, "r²SCAN against HSE06": {"on_each_member's_sign": {"agree": 3, "disagree": 0}, "on_each_pair's_order": {"agree": 3, "disagree": 0}, "mean_difference": 0.3, "mean_absolute_difference_as_percent_of_the_mean_size": 3.0, "mean_absolute_difference_in_changes_between_members_as_percent_of_their_mean_size": 2.0}}}]}